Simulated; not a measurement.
{"series": "Wet etching by F⁻ with NH₄⁺, with 3 further water molecules: Si(OSiH₃)–OSiH₃, with OH or F on the centre", "what_changes": "the number of F groups on the centre", "about": "These values are gathered from the members' own records, and the series may have further members that aren't given here. A pair of members is compared in the methods that have both. The methods disagree on it if two put it in opposite orders, each by more than any stated margin, and it's otherwise too close to tell if one is within that margin. Signs are counted likewise. A percentage is null where the mean size is within the margin. Agreement between methods doesn't show that they're right.", "quantities": [{"quantity": "the free-energy barrier at 25 °C, in kJ/mol, as the largest rise from the separate reactants, their complex or an intermediate", "methods_and_checks": ["Each cluster is a free molecule, whose name gives the bond that breaks after a dash, or as atoms 1 and 2 of its SMILES, and one step's rate isn't a film's etch rate. The functionals' values are def2-TZVPD single points by PySCF 2.15.1, in SMD water unless another continuum is named, on B3LYP-D4's structures, which a learned potential proposed, and with B3LYP-D4's vibrations. Any CCSD(T) is Psi4 1.11's DLPNO, with MP2's correction to the basis limit and ωB97M-V's solvation. The separate reactants are the cluster alone, and the etchant with its waters, each at 1 mol/L but for water, which is pure. Every method's barrier is along the path whose top is the lowest found by ωB97M-V, though it may start from a minimum beside that path, and every method's highest free energy is on that same path, which needn't be the lowest by the other methods. These calculations missed their check against measurements. ωB97M-V's barriers are 13 kJ/mol (17%) off on average for molecules in water, and order 49 of 53 clearly different pairs rightly, but its differences are about as far off as the measured ones are large. Against films' etch rates it's 27 kJ/mol (30%) off for Si, Ge and their compounds, and 44 (54%) too low for metals' oxides. It orders only 24 of 35 clear pairs of films rightly, and wrongly makes nitride faster than silica in dilute HF, and Ge slower than Si in H₂O₂.", "The etchant's parts start together, and the cost of bringing them together from a dilute bath is left out."], "members": [{"member": "Si(OSiH₃)(OH)₂–OSiH₃", "note": "Associative. Its zero leaves out the coming together of F⁻ and NH₄⁺ from a dilute bath, whose free energy is −6 kJ/mol by ωB97M-V at 1 mol/L, from three waters round each.", "ωB97M-V": 76.4, "PBE0-D3(BJ)": 74.4, "r²SCAN-D4": 67.9, "LC-ωPBE-D3(BJ)": 84.6, "ωB97M-V in C-PCM": 69.9}, {"member": "Si(OSiH₃)(OH)F–OSiH₃", "note": "Associative. Its zero leaves out the coming together of F⁻ and NH₄⁺ from a dilute bath, whose free energy is −6 kJ/mol by ωB97M-V at 1 mol/L, from three waters round each.", "ωB97M-V": 75.8, "PBE0-D3(BJ)": 78.3, "LC-ωPBE-D3(BJ)": 87.4, "ωB97M-V in C-PCM": 64.7}, {"member": "Si(OSiH₃)F₂–OSiH₃", "note": "Associative. Its zero leaves out the coming together of F⁻ and NH₄⁺ from a dilute bath, whose free energy is −6 kJ/mol by ωB97M-V at 1 mol/L, from three waters round each.", "ωB97M-V": 54.8, "PBE0-D3(BJ)": 58.3, "r²SCAN-D4": 39.1, "LC-ωPBE-D3(BJ)": 56.0, "ωB97M-V in C-PCM": 59.1}]}, {"quantity": "the path's highest free energy above the separate reactants at 25 °C, in kJ/mol", "methods_and_checks": ["Each cluster is a free molecule, whose name gives the bond that breaks after a dash, or as atoms 1 and 2 of its SMILES, and one step's rate isn't a film's etch rate. The functionals' values are def2-TZVPD single points by PySCF 2.15.1, in SMD water unless another continuum is named, on B3LYP-D4's structures, which a learned potential proposed, and with B3LYP-D4's vibrations. Any CCSD(T) is Psi4 1.11's DLPNO, with MP2's correction to the basis limit and ωB97M-V's solvation. The separate reactants are the cluster alone, and the etchant with its waters, each at 1 mol/L but for water, which is pure. Every method's barrier is along the path whose top is the lowest found by ωB97M-V, though it may start from a minimum beside that path, and every method's highest free energy is on that same path, which needn't be the lowest by the other methods. These calculations missed their check against measurements. ωB97M-V's barriers are 13 kJ/mol (17%) off on average for molecules in water, and order 49 of 53 clearly different pairs rightly, but its differences are about as far off as the measured ones are large. Against films' etch rates it's 27 kJ/mol (30%) off for Si, Ge and their compounds, and 44 (54%) too low for metals' oxides. It orders only 24 of 35 clear pairs of films rightly, and wrongly makes nitride faster than silica in dilute HF, and Ge slower than Si in H₂O₂.", "The etchant's parts start together, and the cost of bringing them together from a dilute bath is left out."], "members": [{"member": "Si(OSiH₃)(OH)₂–OSiH₃", "ωB97M-V": 76.4, "PBE0-D3(BJ)": 74.4, "r²SCAN-D4": 67.9, "LC-ωPBE-D3(BJ)": 84.6, "ωB97M-V in C-PCM": 69.9}, {"member": "Si(OSiH₃)(OH)F–OSiH₃", "ωB97M-V": 75.8, "PBE0-D3(BJ)": 78.3, "LC-ωPBE-D3(BJ)": 87.4, "ωB97M-V in C-PCM": 64.7}, {"member": "Si(OSiH₃)F₂–OSiH₃", "ωB97M-V": 54.8, "PBE0-D3(BJ)": 58.3, "r²SCAN-D4": 39.1, "LC-ωPBE-D3(BJ)": 56.0, "ωB97M-V in C-PCM": 57.5}]}]}